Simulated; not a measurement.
{"step": "Sc(C2H4)Cl2* → ScCl2* + C2H4*", "face": "Al₃Sc(111)", "method": "r²SCAN+rVV10 single points in two plane-wave PAW programs, our DFT code and VASP 6.6.1 (at 600 eV, mostly on its GW or hard potentials, with real-space projectors and from a rough start in RPBE), on a saddle and the minima on its two sides, as rev-vdW-DF2 made them from a learned potential's path. They share the slab of 64 atoms, the k-mesh and the smearing. Both values are without spin, so that they can be compared. rev-vdW-DF2 found no moment at the saddle, though r²SCAN may have a lower, magnetic state. The minima needn't be the lowest states of the reactants and products, and a star marks what is adsorbed. This tests the programs, and says nothing of the functional's own error.", "bonded": {"before": "Sc to 3 Al; Cl to 1 Sc (×2)", "top": "Sc to 3 Al and 2 Sc; Cl to 1 Sc (×2)", "after": "Sc to 3 Al and 2 Sc; C to 1 Sc (×2); Cl to 1 Sc (×2)"}, "top_above_the_minimum_before_it_eV": {"our DFT code": 0.411, "VASP": 0.409, "difference": "0.002 eV, 0.5% of their mean size"}, "top_above_the_minimum_after_it_eV": {"our DFT code": 0.028, "VASP": 0.029, "difference": "0.001 eV, of values near zero"}, "run_times": ["r²SCAN+rVV10 single point on a slab in our DFT code, with a search for lower electronic states, 3 runs (73 atoms): 77 to 83 s each on 16 vCPUs (AMD EPYC)."]}